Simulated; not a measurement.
{"formula": "Cs2NaGdSb2", "space_group": "Ibam", "property": "altermagnetism and spin splitting", "method": {"name": "r²SCAN+rVV10", "program": "dft", "known_error": "Its classing of a given order agreed with a second analysis for all 137 antiferromagnets in our tests, so it is as sure as the calculated order and structure."}, "notes": ["The values leave out spin–orbit coupling.", "The remaining notes are on the crystal's structure and ground state.", "The gap in r²SCAN+rVV10 is typically 20 to 30% too narrow, by our tests.", "r²SCAN+rVV10 can choose the wrong magnetic order, or give one to a crystal that really has none."], "values": {"is_altermagnet": false, "largest_spin_moment_within_a_sphere_μB": 7.11}, "structure": {"cell": {"a": 7.6, "b": 17.305, "c": 7.606}, "sites": [["Cs", "8j", 0.2165, 0.1797, 0], ["Na", "4a", 0, 0, 0.25], ["Gd", "4b", 0.5, 0, 0.25], ["Sb", "8j", 0.229, 0.4053, 0]], "relaxed_in": "r²SCAN+rVV10", "starting_structure": "a guess, made by putting other elements into another crystal's structure, and relaxing or resizing it with learned potentials"}, "ground_state": {"method": "r²SCAN+rVV10", "program": "dft", "energy_above_hull_meV_per_atom": 0, "magnetic_order": "antiferromagnetic"}, "notes_on_the_results": {"notes": ["In the calculated order, spins are opposed in all of the Gd–Gd pairs at 3.80 Å. The real crystal's pattern can be another.", "It isn't an altermagnet, since a translation takes one spin's atoms to the other's, which makes the two spins' bands the same at every k-point. None of the orders that were searched is one."]}}